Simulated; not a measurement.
{"formula": "Ba3Rh2WO9", "space_group": "P6_3/mmc", "property": "infrared spectrum", "method": {"name": "r²SCAN, from the harmonic vibrations at Γ and the Born charges", "program": "dft", "known_error": "In our tests of r²SCAN on 200 measured infrared and Raman lines of 41 crystals, half of the frequencies were within 1.6% and nine in ten within 7%, soft ones worst, but no intensity was compared with a measurement."}, "notes": ["By symmetry, the optical modes are 5A1g + 6E1g + 8E2g, seen in Raman spectra alone; 6A2u + 8E1u, seen in infrared spectra alone; and A1u + 2A2g + 6B1g + 2B1u + B2g + 6B2u + 7E2u, seen in neither.", "Only a few kinds of bond are examined in naming a mode's motion, so it may also stretch others.", "The lines are at their harmonic, transverse frequencies. Stability away from Γ wasn't calculated. Intensities are areas, averaged over directions and for a mole of the formula as it's written. A relative one has the largest as 100, and is null where symmetry forbids the line. Brackets give the direction of the field that is absorbed. Only the main shares of the kinetic energy are given.", "The values leave out spin–orbit coupling.", "The remaining notes are on the crystal's structure and ground state.", "In our tests on compounds of Rh, Ir, Pd, Pt or Au with oxygen or a halogen, the gap in r²SCAN was typically 30 to 50% narrower than HSE06's, which may itself be too wide."], "caution": "Some of these results are doubtful; see the notes after them.", "structure": {"cell": {"a": 5.728, "c": 14.348}, "sites": [["Ba", "2b", 0, 0, 0.25], ["Ba", "4f", "1/3", "2/3", 0.0986], ["Rh", "4f", "1/3", "2/3", 0.6563], ["W", "2a", 0, 0, 0], ["O", "6h", 0.5152, 0.0304, 0.25], ["O", "12k", 0.1586, 0.3172, 0.5766]], "relaxed_in": "r²SCAN", "starting_structure": "a guess, made by putting other elements into another crystal's structure, and relaxing or resizing it with learned potentials"}, "values": {"infrared_active_lines": 14, "strongest_line_cm-1": 650, "its_intensity_km_per_mol": 3314, "total_intensity_km_per_mol": 15611, "highest_polar_longitudinal_frequency_cm-1": 754, "lines": [{"frequency_cm-1": 56, "symmetry": "E2u", "relative_intensity": null, "raman_active": false, "kinetic_energy": "Ba 40%, W 32%, O 16%"}, {"frequency_cm-1": 67, "symmetry": "E2g", "relative_intensity": null, "raman_active": true, "kinetic_energy": "Ba 74%"}, {"frequency_cm-1": 74, "symmetry": "E1g", "relative_intensity": null, "raman_active": true, "kinetic_energy": "O 52%, Ba 34%"}, {"frequency_cm-1": 78, "symmetry": "A2u (∥ c)", "relative_intensity": 3, "raman_active": false, "kinetic_energy": "Ba 75%"}, {"frequency_cm-1": 87, "symmetry": "B1g", "relative_intensity": null, "raman_active": false, "kinetic_energy": "Ba 99%"}, {"frequency_cm-1": 87, "symmetry": "B2u", "relative_intensity": null, "raman_active": false, "kinetic_energy": "Ba 99%"}, {"frequency_cm-1": 98, "symmetry": "A1g", "relative_intensity": null, "raman_active": true, "kinetic_energy": "Ba 100%"}, {"frequency_cm-1": 102, "symmetry": "E1u (⊥ c)", "relative_intensity": 0, "raman_active": false, "kinetic_energy": "Ba 87%"}, {"frequency_cm-1": 107, "symmetry": "A2u (∥ c)", "relative_intensity": 9, "raman_active": false, "kinetic_energy": "Ba 75%, Rh 16%"}, {"frequency_cm-1": 110, "symmetry": "E2g", "relative_intensity": null, "raman_active": true, "kinetic_energy": "Ba 81%, O 19%"}, {"frequency_cm-1": 116, "symmetry": "B1g", "relative_intensity": null, "raman_active": false, "kinetic_energy": "Ba 97%"}, {"frequency_cm-1": 120, "symmetry": "E1g", "relative_intensity": null, "raman_active": true, "kinetic_energy": "Ba 66%, O 28%"}, {"frequency_cm-1": 121, "symmetry": "E2u", "relative_intensity": null, "raman_active": false, "kinetic_energy": "Ba 59%, W 16%"}, {"frequency_cm-1": 123, "symmetry": "E1u (⊥ c)", "relative_intensity": 23, "raman_active": false, "kinetic_energy": "Ba 64%"}, {"frequency_cm-1": 124, "symmetry": "A2g", "relative_intensity": null, "raman_active": false, "kinetic_energy": "O 100%"}, {"frequency_cm-1": 131, "symmetry": "E2g", "relative_intensity": null, "raman_active": true, "kinetic_energy": "O 64%, Ba 34%"}, {"frequency_cm-1": 139, "symmetry": "B2u", "relative_intensity": null, "raman_active": false, "kinetic_energy": "W 73%, O 21%"}, {"frequency_cm-1": 163, "symmetry": "B1g", "relative_intensity": null, "raman_active": false, "kinetic_energy": "Rh 82%, O 15%"}, {"frequency_cm-1": 167, "symmetry": "E2g", "relative_intensity": null, "raman_active": true, "kinetic_energy": "Rh 58%, O 31%"}, {"frequency_cm-1": 169, "symmetry": "B2g", "relative_intensity": null, "raman_active": false, "kinetic_energy": "O 100%"}, {"frequency_cm-1": 193, "symmetry": "E1u (⊥ c)", "relative_intensity": 10, "raman_active": false, "kinetic_energy": "Rh 35%, W 34%, O 26%"}, {"frequency_cm-1": 208, "symmetry": "A2u (∥ c)", "relative_intensity": 1, "raman_active": false, "kinetic_energy": "W 47%, Rh 33%"}, {"frequency_cm-1": 219, "symmetry": "B1u", "relative_intensity": null, "raman_active": false, "kinetic_energy": "O 100%"}, {"frequency_cm-1": 237, "symmetry": "E2u", "relative_intensity": null, "raman_active": false, "kinetic_energy": "Rh 56%, W 35%"}, {"frequency_cm-1": 246, "symmetry": "E1g", "relative_intensity": null, "raman_active": true, "kinetic_energy": "Rh 68%, O 32%"}, {"frequency_cm-1": 278, "symmetry": "E1u (⊥ c)", "relative_intensity": 0, "raman_active": false, "kinetic_energy": "O 97%"}, {"frequency_cm-1": 283, "symmetry": "E2u", "relative_intensity": null, "raman_active": false, "kinetic_energy": "O 97%"}, {"frequency_cm-1": 286, "symmetry": "A2g", "relative_intensity": null, "raman_active": false, "kinetic_energy": "O 100%"}, {"frequency_cm-1": 289, "symmetry": "A1u", "relative_intensity": null, "raman_active": false, "kinetic_energy": "O 100%"}, {"frequency_cm-1": 321, "symmetry": "B1u", "relative_intensity": null, "raman_active": false, "kinetic_energy": "O 100%"}, {"frequency_cm-1": 332, "symmetry": "A1g", "relative_intensity": null, "raman_active": true, "kinetic_energy": "Rh 85%, O 15%"}, {"frequency_cm-1": 334, "symmetry": "E1u (⊥ c)", "relative_intensity": 30, "raman_active": false, "kinetic_energy": "O 80%, W 19%"}, {"frequency_cm-1": 338, "symmetry": "B2u", "relative_intensity": null, "raman_active": false, "kinetic_energy": "Rh 82%"}, {"frequency_cm-1": 349, "symmetry": "E2u", "relative_intensity": null, "raman_active": false, "kinetic_energy": "O 76%"}, {"frequency_cm-1": 353, "symmetry": "A2u (∥ c)", "relative_intensity": 39, "raman_active": false, "kinetic_energy": "O 78%, W 16%"}, {"frequency_cm-1": 371, "symmetry": "E2g", "relative_intensity": null, "raman_active": true, "kinetic_energy": "O 88%"}, {"frequency_cm-1": 385, "symmetry": "E1u (⊥ c)", "relative_intensity": 36, "raman_active": false, "kinetic_energy": "O 84%"}, {"frequency_cm-1": 401, "symmetry": "B2u", "relative_intensity": null, "raman_active": false, "kinetic_energy": "O 85%"}, {"frequency_cm-1": 403, "symmetry": "B1g", "relative_intensity": null, "raman_active": false, "kinetic_energy": "O 100%"}, {"frequency_cm-1": 412, "symmetry": "E1g", "relative_intensity": null, "raman_active": true, "kinetic_energy": "O 100%"}, {"frequency_cm-1": 414, "symmetry": "E2g", "relative_intensity": null, "raman_active": true, "kinetic_energy": "O 98%"}, {"frequency_cm-1": 421, "symmetry": "A1g", "relative_intensity": null, "raman_active": true, "kinetic_energy": "O 90%"}, {"frequency_cm-1": 454, "symmetry": "E2u", "relative_intensity": null, "raman_active": false, "kinetic_energy": "O 91%", "motion": "stretches Rh–O"}, {"frequency_cm-1": 459, "symmetry": "E1g", "relative_intensity": null, "raman_active": true, "kinetic_energy": "O 89%", "motion": "stretches Rh–O"}, {"frequency_cm-1": 488, "symmetry": "A2u (∥ c)", "relative_intensity": 51, "raman_active": false, "kinetic_energy": "O 82%, Rh 18%", "motion": "stretches Rh–O"}, {"frequency_cm-1": 501, "symmetry": "E1u (⊥ c)", "relative_intensity": 96, "raman_active": false, "kinetic_energy": "O 87%", "motion": "stretches Rh–O"}, {"frequency_cm-1": 516, "symmetry": "E2g", "relative_intensity": null, "raman_active": true, "kinetic_energy": "O 88%", "motion": "stretches Rh–O"}, {"frequency_cm-1": 539, "symmetry": "B1g", "relative_intensity": null, "raman_active": false, "kinetic_energy": "O 84%, Rh 16%", "motion": "stretches Rh–O"}, {"frequency_cm-1": 596, "symmetry": "B2u", "relative_intensity": null, "raman_active": false, "kinetic_energy": "O 94%", "motion": "stretches Rh–O"}, {"frequency_cm-1": 599, "symmetry": "A1g", "relative_intensity": null, "raman_active": true, "kinetic_energy": "O 95%", "motion": "stretches Rh–O"}, {"frequency_cm-1": 633, "symmetry": "E2u", "relative_intensity": null, "raman_active": false, "kinetic_energy": "O 97%", "motion": "stretches W–O and Rh–O"}, {"frequency_cm-1": 650, "symmetry": "E1u (⊥ c)", "relative_intensity": 100, "raman_active": false, "kinetic_energy": "O 97%", "motion": "stretches W–O and Rh–O"}, {"frequency_cm-1": 664, "symmetry": "A2u (∥ c)", "relative_intensity": 72, "raman_active": false, "kinetic_energy": "O 96%", "motion": "stretches W–O and Rh–O"}, {"frequency_cm-1": 692, "symmetry": "E1g", "relative_intensity": null, "raman_active": true, "kinetic_energy": "O 99%", "motion": "stretches Rh–O and W–O"}, {"frequency_cm-1": 700, "symmetry": "E2g", "relative_intensity": null, "raman_active": true, "kinetic_energy": "O 99%", "motion": "stretches Rh–O and W–O"}, {"frequency_cm-1": 758, "symmetry": "B2u", "relative_intensity": null, "raman_active": false, "kinetic_energy": "O 93%", "motion": "stretches W–O and Rh–O"}, {"frequency_cm-1": 830, "symmetry": "B1g", "relative_intensity": null, "raman_active": false, "kinetic_energy": "O 99%", "motion": "stretches W–O and Rh–O"}, {"frequency_cm-1": 832, "symmetry": "A1g", "relative_intensity": null, "raman_active": true, "kinetic_energy": "O 99%", "motion": "stretches Rh–O and W–O"}]}, "ground_state": {"method": "r²SCAN", "program": "dft", "energy_above_hull_meV_per_atom": 0, "magnetic_order": "none"}, "notes_on_the_results": {"notes": ["The second strongest line, at 501 cm⁻¹, is 96% as strong as the strongest, so a small error could make them change places.", "The Born charges, as means over directions and each element's atoms, are 3.01 for Ba, 1.92 for Rh, 9.27 for W and −2.46 for O. A line's dipole needn't follow from the mean Born charges, since their principal values run from 1.57 to 2.61 for Rh and from −5.04 to −1.21 for O."]}, "run_times": {"this_property": ["r²SCAN DFPT Γ-point phonons, permittivity and Born charges with their ground state (30 atoms, 50 k-points, further k-points of its own for the field's response): 2.6 min on 16 vCPUs (Intel Xeon)."]}}